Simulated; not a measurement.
{"formula": "Ag3(AsO4)2", "space_group": "P2_1/c", "property": "Bader charges", "method": {"name": "r²SCAN, with Bader's analysis of the density", "program": "our DFT code", "known_error": "In our tests on over 100 crystals, our DFT code's and VASP's mean charges of an element differed by 0.01 e in the median, and by about 0.3 e at most, in perchlorates, where our DFT code's match a calculation with all the electrons."}, "notes": ["A Bader charge is not an oxidation state: in a salt it's usually smaller, and in an alloy it also counts how the atoms share the space.", "Our own script averages the atoms' charges, and gives any maximum of the density on a bond between two like atoms of a non-metal or metalloid to those atoms.", "The remaining notes are on the crystal's structure and ground state.", "r²SCAN can choose the wrong magnetic order, or give one to a crystal that really has none."], "caution": "The crystal's structure or ground state is in some doubt; see the notes after the results.", "values": {"mean_charges_e": {"Ag": 1.09, "As": 2.77, "O": -1.1}, "mean_basin_volumes_Å3": {"Ag": 16.7, "As": 7.8, "O": 13.8}}, "structure": {"cell": {"a": 5.847, "b": 11.99, "c": 5.442, "beta": 112.47}, "sites": [["Ag", "2a", 0, 0, 0], ["Ag", "4e", 0.363, 0.1538, 0.7015], ["As", "4e", 0.2492, 0.6215, 0.0967], ["O", "4e", -0.0089, 0.2061, 0.459], ["O", "4e", 0.2142, -0.0015, 0.7566], ["O", "4e", 0.2923, 0.5782, 0.816], ["O", "4e", 0.5194, 0.6781, 0.3054]], "relaxed_in": "r²SCAN", "starting_structure": "a guess, made by putting other elements into another crystal's structure, and relaxing or resizing it with learned potentials"}, "ground_state": {"method": "r²SCAN", "program": "our DFT code", "energy_above_hull_meV_per_atom": 40, "magnetic_order": "ferrimagnetic"}, "notes_on_the_results": {"notes": ["The remaining notes are on the crystal's structure and ground state.", "The crystal's relaxation moved far from the starting structure.", "Without a U, the gap in r²SCAN of a compound with moments on an open d shell can be several times too narrow."]}, "run_times": {"this_property": ["Our DFT code, r²SCAN single point with Bader charges (26 atoms, 126 k-points, spin-polarised): 53 s on 16 vCPUs (AMD EPYC)."]}}